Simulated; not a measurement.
{"formula": "Fr3RhF6", "space_group": "Fm-3m", "property": "electric field gradients and quadrupole couplings", "method": {"name": "r²SCAN", "program": "dft", "known_error": "In our tests on 74 crystals, 83 quadrupole couplings of various elements lay typically 10% from the measured ones, and within 25% four times in five, though small ones can be far off."}, "notes": ["The gradients are for atoms at rest. Vzz is the tensor's principal value of largest size. A site's number counts its element's sites in the structure's order.", "The values leave out spin–orbit coupling.", "The remaining notes are on the crystal's structure and ground state.", "Nearly all the compounds of Fr from which the hull is built are copies of like elements' compounds, so a missing competing phase is likelier than usual.", "In our tests on compounds of Rh, Ir, Pd, Pt or Au with oxygen or a halogen, the gap in r²SCAN was typically 30 to 50% narrower than HSE06's, which may itself be too wide.", "With spin–orbit coupling a gap in r²SCAN is usually too narrow, so it needn't be nearer the real one than the gap without."], "values": {"sites": {"Fr1": {"Vzz_1e21_V_per_m2": 0.0}, "Fr2": {"Vzz_1e21_V_per_m2": 0.0}, "Rh": {"Vzz_1e21_V_per_m2": 0.0}, "F": {"Vzz_1e21_V_per_m2": 13.0, "asymmetry": 0.0, "Vzz_axis": "along ⟨100⟩ (towards a neighbouring Rh)"}}}, "structure": {"cell": {"a": 9.657}, "sites": [["Fr", "4a", 0, 0, 0], ["Fr", "8c", 0.25, 0.25, 0.25], ["Rh", "4b", 0.5, 0.5, 0.5], ["F", "24e", 0.2943, 0, 0]], "relaxed_in": "r²SCAN", "starting_structure": "a guess, made by putting other elements into another crystal's structure, with its cell estimated from like compounds, by learned potentials and a fit to DFT's volumes"}, "ground_state": {"method": "r²SCAN", "program": "dft", "energy_above_hull_meV_per_atom": 0, "magnetic_order": "none"}, "notes_on_the_results": {"notes": ["Among the atoms of F, Vzz lies along 3 different directions.", "By Löwdin's projections, F's p orbital along the axis of Vzz holds 1.76 electrons, and the two across it 1.97 each on average. These counts move charge from anions to cations, so they compare only between sites with like neighbours, and to about 0.03 electron. In our tests such counts followed large changes of a gradient, but not always those of about 10%."]}, "run_times": {"this_property": ["r²SCAN single point with electric field gradients (10 atoms, 6×6×6 k-mesh): 12 s on 4 vCPUs (Intel Xeon).", "r²SCAN single point (10 atoms, 6×6×6 k-mesh): 13 s on 4 vCPUs (Intel Xeon).", "Together these used 1.7 vCPU-minutes."]}}